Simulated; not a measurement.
{"formula": "Rb6(PF6)F6", "space_group": "R-3", "property": "effective masses", "method": {"name": "r²SCAN without spin–orbit coupling or phonons, as the bare bands' conductivity masses, averaged over each edge's carriers at 300 K", "program": "The DFT code and BoltzTraP2 26.3.1", "known_error": "Our tests don't cover masses that fail their checks, or that are from a gap under 0.1 eV."}, "notes": ["Carrier masses, by BoltzTraP2 on the DFT code's bands in r²SCAN without spin–orbit coupling, whose gap is 0.06 eV. They are averaged over the carriers in all of a band edge's valleys at 300 K, with one relaxation time. Below, k is in the reciprocal axes of the conventional cell. The figures in these notes are only a guide, and aren't given as values.", "Values are capped at 50 mₑ. A heavier mass is only rough, and the interpolation's noise can make it far too light.", "The remaining notes are on the crystal's structure and ground state.", "By the formula's charges, its anions' p bands have holes, which r²SCAN tends to spread too far. A real crystal would probably trap those, on single anions or between two, and so have a wider gap.", "r²SCAN can choose the wrong magnetic order, or give one to a crystal that really has none."], "caution": "Some of these results are doubtful; see the notes after them.", "structure": {"cell": {"a": 12.096, "c": 10.637}, "sites": [["Rb", "18f", 0.0249, 0.2287, 0.6528], ["P", "3a", 0, 0, 0], ["F", "18f", 0.0192, 0.2263, 0.3953], ["F", "18f", 0.0179, 0.1173, 0.9122]], "relaxed_in": "r²SCAN", "starting_structure": "a guess, made by putting other elements into a known structure and scaling its cell"}, "values": {"electron_mass_mₑ": null, "hole_mass_mₑ": null}, "ground_state": {"method": "r²SCAN", "program": "dft", "energy_above_hull_meV_per_atom": 77, "magnetic_order": "ferromagnetic", "kind_of_order_is_decided_in_this_method": false}, "notes_on_the_results": {"notes": ["Electrons, whose edge lies at a point near k = (0.66, −0.36, 0.28): 99 mₑ in the ab plane and 2800 along c, with a harmonic mean of 150. Their band comes within 0.02 eV of that edge at the zone-boundary point k = (0.5, 0, 0.5), where the gap counts as direct. Their density-of-states mass, that of one band with both spins which would hold as many carriers as all their valleys do, is 16.6 mₑ. At the edge's own wavevector, the next band of its spin lies 6.67 eV higher. Among the states within 0.1 eV of the edge, that vertical distance falls to about 5.84 eV. The other spin's edge lies about 5.86 eV higher.", "Holes, whose edge lies at the zone-boundary point k = (0.5, 0, 0.5): 17.0 mₑ in the ab plane and 230 along c, with a harmonic mean of 24.6. Their density-of-states mass, that of one band with both spins which would hold as many carriers as all their valleys do, is 13.4 mₑ. At the edge's own wavevector, the next band of its spin lies 0.09 eV lower. Among the states within 0.1 eV of the edge, that vertical distance falls to zero. The other spin's edge lies about 0.46 eV lower.", "With a gap under 0.1 eV the masses are unsure, since a slight error in the levels could close it, or change a light mass greatly.", "The remaining notes are on the crystal's structure and ground state.", "The magnetic order is undecided, since the lowest states are too close to rank with confidence."]}, "run_times": {"this_property": ["r²SCAN single point with band energies, 5 runs (19 atoms, 224 k-points, spin-polarised): from 37 s (bands at 1 k-point) to 2.1 min (bands at 320 k-points) on 16 vCPUs (Intel Xeon), summing to 5.7 min.", "BoltzTraP2, band interpolation and Boltzmann transport (19 atoms, 16 bands, 101 irreducible k-points): 4 s on 4 vCPUs (AMD EPYC).", "Together these used 91 vCPU-minutes."]}}